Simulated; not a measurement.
{"property": "energy of slip along a plane", "host": "TaP", "host_structure": "NbAs-type", "slip": "slip by [1 0 0] on (0 1 0)", "series": ["The slip by [1 0 0] on (0 1 0) in NbAs-type crystals", "Slip in NbAs-type TaP"], "definition": "It's the generalised stacking-fault energy: the excess over the perfect crystal, for each unit of area, as the crystal above a plane slips on that below. Its highest value is the unstable fault energy, and isn't a dislocation's Peierls barrier. On the straight path the atoms and the cell relax only along the normal. Its second half mirrors its first. On the free path they also relax sideways, at right angles to the vector. No atom relaxes along the vector, and the plane keeps its smallest cell, so a lower route may exist. This slip was chosen for its wide gap and short vector, and needn't be one that the crystal uses. Where the plane has unlike gaps between its layers of atoms, the curve is for one of them, which the structure shows.", "method": "r²SCAN, with plane waves and PAW, in a leaning periodic cell of 52 atoms with no vacuum, and one slip plane in its 22 Å. The learned potential PET-MAD mapped 143 shifts, up to 1.2 Å to either side of the straight path. Its lowest route gave the free path's starts. The plane waves faded out smoothly about a cutoff of 330 eV, with Gaussian smearing of 0.2 eV, and energies are taken to zero width. It was relaxed on 10×3×2 (generalised) k-points, and its energy is on 17×5×2 (generalised). The DFT code's search for lower electronic states ran on each final structure, on the coarser mesh, and included magnetic ones. PBEsol, RPBE and LDA repeated the highest points as single points on r²SCAN's structures, at 300, 300 and 300 eV. The structures were scaled by 0.994 for PBEsol, 1.008 for RPBE and 0.988 for LDA, which brings the pure host to that functional's own volume. There is no spin–orbit coupling, and no vibration or temperature. Neighbours are listed out to 3.08 Å, or to 1.22 times the nearest one's distance if that is more.", "known_errors": "The energy of slip hasn't been checked against measurements. Cells half as long again moved six curves' tops by 0.3% on average. A search on a wider grid, with about four times the points, found no lower unbroken path for any of 20 curves drawn at random.", "geometry_r2SCAN": {"vector_in_the_printed_cells_ang": [-3.323, 0.0, 0.0], "its_length_ang": 3.323, "gap_between_the_atomic_planes_ang": 1.662}, "straight_path": {"highest_energy_mJ_per_m2": {"r2SCAN": 2766, "PBEsol": 2909, "RPBE": 2540, "LDA": 2988}, "agreement": "The methods agree on the sign. They span 448, or 16% of their mean size.", "its_share_of_the_vector": 0.5, "steepest_slope_r2SCAN_GPa": 28.99, "curve_r2SCAN": {"share_of_the_vector": [0.083, 0.167, 0.25, 0.333, 0.417, 0.5], "energy_mJ_per_m2": [391, 1163, 1863, 2365, 2666, 2766], "restoring_stress_GPa": [24.46, 28.08, 21.68, 14.16, 6.9, 0.0], "expansion_along_the_normal_ang": [0.05, 0.16, 0.29, 0.39, 0.47, 0.5], "shortest_distance_across_the_plane_ang": ["P–Ta 2.41", "P–Ta 2.39", "P–Ta 2.40", "P–Ta 2.41", "P–Ta 2.42", "P–Ta 2.43"]}, "at_the_highest_point_r2SCAN": {"on_the_coarser_mesh_mJ_per_m2": 2758, "nearest_inequivalent_atoms": [{"element": "P", "height_ang": -1.15, "neighbours_ang": "1 Ta at 2.445, 2 Ta at 2.504, 2 Ta at 2.524", "bader_charge_e": -1.35}, {"element": "P", "height_ang": -1.08, "neighbours_ang": "1 Ta at 2.429, 3 Ta at 2.538", "bader_charge_e": -1.21}, {"element": "P", "height_ang": 1.04, "neighbours_ang": "1 Ta at 2.429, 3 Ta at 2.538", "bader_charge_e": -1.21}, {"element": "Ta", "height_ang": 1.1, "neighbours_ang": "1 P at 2.445, 2 P at 2.489, 1 P at 2.504", "bader_charge_e": 1.28}, {"element": "P", "height_ang": 1.11, "neighbours_ang": "1 Ta at 2.445, 2 Ta at 2.504, 2 Ta at 2.524", "bader_charge_e": -1.35}, {"element": "Ta", "height_ang": 1.15, "neighbours_ang": "1 P at 2.429, 2 P at 2.480, 2 P at 2.524", "bader_charge_e": 1.4}], "cell_ang": [[3.323, 0.0, 0.0], [0.0, 11.389, 0.0], [0.0, -5.695, 22.105]], "atoms_ang": ["Ta 1.662 5.696 0.808", "Ta 0.000 2.848 0.806", "P 1.662 10.443 0.804", "P 0.000 7.595 0.806", "Ta 0.000 0.001 2.462", "Ta 1.662 8.543 2.466", "P 0.000 4.748 2.472", "P 1.662 1.901 2.470", "Ta 1.662 5.696 4.144", "Ta 0.000 2.848 4.145", "P 1.662 -0.946 4.122", "P 0.000 7.595 4.130", "Ta 0.000 0.001 5.769", "Ta 1.662 8.543 5.784", "P 0.000 4.748 5.802", "P 1.662 1.901 5.793", "Ta 1.662 5.696 7.468", "Ta 0.000 2.848 7.449", "P 1.662 -0.946 7.444", "P 0.000 7.595 7.484", "Ta 0.000 0.001 9.023", "Ta 1.662 8.543 9.076", "P 0.000 4.748 9.135", "P 1.662 1.901 9.065", "Ta 0.000 5.696 11.372", "Ta 1.662 2.848 11.319", "P 0.000 -0.946 11.260", "P 1.662 7.595 11.330", "Ta 1.662 0.001 12.927", "Ta 0.000 -2.846 12.946", "P 1.662 4.748 12.951", "P 0.000 1.901 12.911", "Ta 0.000 5.696 14.626", "Ta 1.662 2.848 14.611", "P 0.000 -0.946 14.593", "P 1.662 7.595 14.602", "Ta 1.662 0.001 16.251", "Ta 0.000 -2.846 16.250", "P 1.662 4.748 16.273", "P 0.000 1.901 16.265", "Ta 0.000 5.696 17.933", "Ta 1.662 2.848 17.929", "P 0.000 -0.946 17.923", "P 1.662 -3.794 17.924", "Ta 1.662 0.001 19.587", "Ta 0.000 -2.846 19.589", "P 1.662 4.748 19.591", "P 0.000 1.901 19.589", "Ta 0.000 5.696 21.250", "Ta 1.662 2.848 21.250", "P 0.000 -0.946 21.250", "P 1.662 -3.794 21.250"]}}, "free_path": {"highest_energy_mJ_per_m2": {"r2SCAN": 2510, "PBEsol": 2575, "RPBE": 2290, "LDA": 2637}, "agreement": "The methods agree on the sign. They span 347, or 14% of their mean size.", "its_share_of_the_vector": 0.42, "curve_r2SCAN": {"share_of_the_vector": [0.083, 0.167, 0.25, 0.333, 0.417, 0.5, 0.583, 0.667, 0.75, 0.833, 0.917], "energy_mJ_per_m2": [378, 1110, 1770, 2256, 2510, 2502, 2510, 2256, 1770, 1110, 378], "restoring_stress_GPa": [23.62, 26.33, 20.63, 13.72, 0.48, 0.0, -0.48, -13.72, -20.63, -26.33, -23.62], "expansion_along_the_normal_ang": [0.05, 0.15, 0.25, 0.33, 0.35, 0.35, 0.35, 0.33, 0.25, 0.15, 0.05], "move_to_the_side_ang": [0.0, 0.0, 0.0, 0.0, -0.55, -0.66, -0.55, 0.0, 0.0, 0.0, 0.0], "shortest_distance_across_the_plane_ang": ["P–Ta 2.42", "Ta–P 2.40", "P–Ta 2.41", "Ta–P 2.41", "Ta–P 2.38", "Ta–P 2.39", "Ta–P 2.38", "Ta–P 2.41", "P–Ta 2.41", "Ta–P 2.40", "P–Ta 2.42"]}, "at_the_highest_point_r2SCAN": {"on_the_coarser_mesh_mJ_per_m2": 2505, "nearest_inequivalent_atoms": [{"element": "P", "height_ang": -0.97, "neighbours_ang": "2 Ta at 2.503, 1 Ta at 2.520, 2 Ta at 2.532", "bader_charge_e": -1.28}, {"element": "P", "height_ang": -0.94, "neighbours_ang": "1 Ta at 2.460, 1 Ta at 2.545, 1 Ta at 2.551, 2 Ta at 2.556, 1 Ta at 2.884", "bader_charge_e": -1.44}, {"element": "Ta", "height_ang": 0.81, "neighbours_ang": "1 P at 2.503, 1 P at 2.520, 1 P at 2.545, 2 P at 2.575, 1 P at 2.884", "bader_charge_e": 1.42}, {"element": "Ta", "height_ang": 0.97, "neighbours_ang": "1 P at 2.460, 2 P at 2.477, 2 P at 2.515", "bader_charge_e": 1.34}, {"element": "P", "height_ang": 1.06, "neighbours_ang": "1 Ta at 2.383, 1 Ta at 2.416, 2 Ta at 2.563, 2 P at 3.022", "bader_charge_e": -1.12}, {"element": "P", "height_ang": 1.17, "neighbours_ang": "1 Ta at 2.410, 2 Ta at 2.477, 2 Ta at 2.510, 2 P at 3.022", "bader_charge_e": -1.3}], "cell_ang": [[3.323, 0.0, 0.0], [0.0, 11.389, 0.0], [0.277, -5.143, 21.954]], "atoms_ang": ["Ta 1.662 5.904 1.011", "Ta 3.323 3.063 1.010", "P 1.662 10.659 0.979", "P 3.323 7.802 0.980", "Ta 3.323 0.225 2.634", "Ta 1.662 8.754 2.630", "P 3.323 4.955 2.680", "P 1.662 2.124 2.679", "Ta 1.662 5.892 4.357", "Ta 3.323 3.064 4.366", "P 1.662 10.663 4.283", "P 3.323 7.790 4.278", "Ta 3.323 0.232 5.931", "Ta 1.662 8.745 5.907", "P 3.323 4.949 6.034", "P 1.662 2.133 6.042", "Ta 1.662 5.905 7.687", "Ta 3.323 3.054 7.762", "P 1.662 -0.752 7.557", "P 3.323 7.813 7.590", "Ta 3.323 0.166 9.140", "Ta 1.662 8.750 9.157", "P 3.323 5.004 9.407", "P 1.662 2.023 9.371", "Ta 0.277 6.525 11.320", "Ta 1.939 3.780 11.156", "P 0.277 -0.516 11.406", "P 1.939 8.351 11.517", "Ta 1.939 0.729 12.909", "Ta 0.277 -2.158 13.179", "P 1.939 5.543 12.933", "P 0.277 2.679 12.787", "Ta 0.277 6.410 14.646", "Ta 1.939 3.604 14.535", "P 0.277 -0.140 14.637", "P 1.939 -3.102 14.763", "Ta 1.939 0.793 16.297", "Ta 0.277 -2.071 16.334", "P 1.939 5.468 16.288", "P 0.277 2.683 16.243", "Ta 0.277 6.447 17.949", "Ta 1.939 3.601 17.944", "P 0.277 -0.159 17.973", "P 1.939 -3.035 17.986", "Ta 1.939 0.772 19.638", "Ta 0.277 -2.075 19.639", "P 1.939 5.505 19.612", "P 0.277 2.667 19.615", "Ta 0.277 6.461 21.273", "Ta 1.939 3.613 21.275", "P 0.277 -0.180 21.300", "P 1.939 -3.026 21.296"]}}, "perfect_crystal_r2SCAN": {"space_group": "I4_1md (109)", "unstrained_cell_to_which_the_indices_refer": {"a_ang": 3.323, "b_ang": 3.323, "c_ang": 11.389, "alpha": 90.0, "beta": 90.0, "gamma": 90.0}, "bulk_modulus_at_fixed_shape_and_sites_GPa": 214, "atoms": [{"element": "Ta", "neighbours_ang": "2 P at 2.524, 4 P at 2.534", "bader_charge_e": 1.34}, {"element": "P", "neighbours_ang": "2 Ta at 2.524, 4 Ta at 2.534", "bader_charge_e": -1.34}]}, "run_times": ["r²SCAN relaxation of the perfect crystal, in the DFT code (4 atoms): 161 s on 8 vCPUs (AMD EPYC).", "a search of paths of slip on the learned potential PET-MAD (32 atoms): 44 s on 16 vCPUs (AMD EPYC).", "r²SCAN single points of the perfect crystal, in the DFT code (52 atoms): 1,615 s on 8 vCPUs (AMD EPYC 9755).", "r²SCAN relaxations and single points along a slip, in the DFT code, 18 runs (52 atoms): 455 to 5,218 s each on 16 vCPUs (AMD EPYC, AMD EPYC 9755, Intel Xeon).", "PBEsol search for the perfect crystal's volume, in the DFT code (4 atoms): 74 s on 8 vCPUs (Intel Xeon).", "PBEsol single points on r²SCAN's structures, in the DFT code (52 atoms): 1,083 s on 16 vCPUs (Intel Xeon).", "RPBE search for the perfect crystal's volume, in the DFT code (4 atoms): 83 s on 8 vCPUs (Intel Xeon).", "RPBE single points on r²SCAN's structures, in the DFT code (52 atoms): 790 s on 16 vCPUs (AMD EPYC).", "LDA search for the perfect crystal's volume, in the DFT code (4 atoms): 72 s on 8 vCPUs (Intel Xeon).", "LDA single points on r²SCAN's structures, in the DFT code (52 atoms): 1,724 s on 16 vCPUs (Intel Xeon)."]}